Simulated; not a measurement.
{"material": "F-43m CdSe(110) on Fd-3m La₂Zr₂O₇(110)", "family": "junctions of semiconductors and insulators", "design": {"substrate": "La2Zr2O7", "film": "CdSe F-43m", "fit": 1}, "method": "One abrupt interface between two stoichiometric slabs in vacuum, at 0 K, with the film strained to the substrate. Indices are on the axes of each space group's standard setting. Each crystal was relaxed beforehand in r²SCAN+rVV10 in VASP. The learned potential PET-MAD ranked its faces and endings, and with D3 chose the arrangement, and but for magnetic metals and some other magnets set the film's thinning and inner displacements and each slab's far face, which DFT holds as they are. r²SCAN+rVV10 in our DFT code (PAW, 480 eV, dipole correction) relaxed up to 6 Å on each side of the interface, and the same atoms of each slab alone, for up to three pairs of endings. The values are those of the pair with the highest work of separation less the cost of its two cuts, which is the potential's less what the bare slabs gain in DFT. Band edges are those of the unstrained bulk crystals in HSE06, plus any spin–orbit shift from r²SCAN in VASP, lined up by the atoms' potentials in each slab's middle, and followed to the interface along any field there.", "check_against_measurements": {"summary": "The valence offsets were compared with published measurements on 103 pairs, whatever face was measured, and the conduction offsets on 40, many of them derived from measured gaps. They were 0.91 and 0.93 eV off (root mean square). Half of the valence offsets were within 0.38 eV, but 19 missed by over 1 eV, and the worst by 3.9 eV. Sorted afterwards, those with a face that is said to be made neutral by a partly filled plane, or with a warning of a field, did no better than predicting no change, and those with a gap of over 6 eV were about 1.2 eV off. The work and the dipole are unchecked. About a fifth of the library was added after this comparison: most of its magnets, ordered alloys and semimetals, every crystal of over 24 atoms, and those with Pr, Nd or a noble gas.", "properties": {"valence offset": {"bar": "missed, with a mean error in a change of 0.92 eV, against a bar of 0.35 and 1.76 for predicting no change", "least_change_taken_as_resolved": "0.95 eV"}, "conduction offset": {"bar": "missed, with a mean error in a change of 0.70 eV, against a bar of 0.35 and 1.42 for predicting no change", "least_change_taken_as_resolved": "0.95 eV"}}}, "known_limit": "Our DFT code often warns that a k-mesh, which is shifted off Γ, lacks the crystal's symmetry. For 107 bulk crystals with that warning, the HSE06 gaps were within 0.1 eV of VASP's. Its effect on the slabs is untested.", "warnings": ["Nothing tests how far the two crystals would react in time, or whether this interface could be grown. Other faces, endings or oxygen contents can give very different values."], "caution": "Some of these results are doubtful; see the notes after them.", "substrate": {"formula": "La2Zr2O7", "space_group": "Fd-3m", "lattice_lengths_A": [10.784, 10.784, 10.784], "face": "(110)", "cells_in_the_ending": 1, "outer_planes_before_relaxing": "O₂, LaZr at 0.3 Å, O₂ at 0.7 Å, La₂Zr₂O₆ at 2.2 Å (the cut goes through a plane of O₄, and leaves it partly filled, with O₂)", "on_the_relaxed_bare_face": "each element's outermost atom lies at a depth of 0.0 Å for O, 0.2 Å for La and 0.3 Å for Zr", "hse06_gap_eV": 5.55, "r2scan_rvv10_gap_without_spin_orbit_coupling_eV": 4.49, "spin_orbit_coupling_included": true, "bare_ionisation_energy_eV": 6.64, "bare_electron_affinity_eV": 1.1}, "film": {"formula": "CdSe", "space_group": "F-43m", "lattice_lengths_A": [6.111, 6.111, 6.111], "face": "(110)", "cells_in_the_ending": 1, "outer_planes_before_relaxing": "CdSe, CdSe at 2.2 Å", "on_the_relaxed_bare_face": "each element's outermost atom lies at a depth of 0.0 Å for Se and 0.7 Å for Cd", "note": "The lattice lengths are the unstrained crystal's, and the bare levels the strained film's.", "hse06_gap_eV": 1.39, "r2scan_rvv10_gap_without_spin_orbit_coupling_eV": 1.01, "spin_orbit_coupling_included": true, "bare_ionisation_energy_eV": 6.17, "bare_electron_affinity_eV": 4.78}, "fit": "3 cells of CdSe(110) on 1 of La₂Zr₂O₇(110), with [1-1-2] along [1-10], in 82.2 Å² and 176 atoms; the film is strained by +1.9% and +1.9% in the plane and −1.8% along its normal", "values": {"valence_offset_eV": 1.38, "conduction_offset_eV": -2.78, "work_of_separation_J_per_m2": 0.5, "shortest_distance_across_A": 2.19, "interface_dipole_eV": 0.9, "alignment": "straddling (type I), with the lower conduction edge in CdSe and the higher valence edge in CdSe"}, "standard_errors": {}, "definitions": {"valence_offset_eV": "The film's valence edge less the substrate's.", "conduction_offset_eV": "The film's conduction edge less the substrate's.", "work_of_separation_J_per_m2": "The energy to part the interface into two relaxed slabs, with the film still strained.", "shortest_distance_across_A": "The shortest distance between an atom of the substrate and one of the film.", "interface_dipole_eV": "How far joining raises the film's levels against the substrate's, from where a common vacuum level puts them."}, "search": ["the learned potential PET-MAD, with D3's dispersion, relaxed 32 placings, and has a work of separation of 0.53 J/m² for this one", "La₂Zr₂O₇ ends, before relaxing and in one cell of its face, in O₂, LaZr at 0.3 Å, O₂ at 0.7 Å, La₂Zr₂O₆ at 2.2 Å (the cut goes through a plane of O₄, and leaves it partly filled, with O₂)", "CdSe ends, before relaxing and in one cell of its face, in CdSe, CdSe at 2.2 Å"], "other_endings": [], "bonding": "shortest distance across 2.19 Å (Cd–O, the film's atom first); contacts within 1.17 times their covalent radii and 0.7 Å of both atoms' shortest: Cd–O 2.4 per nm² at 2.19–2.30 Å, Se–Zr 1.2 per nm² at 2.82 Å, Se–La 1.2 per nm² at 3.36 Å", "structure": {"cell_A": [[7.625, 0.0, 0.0], [0.0, 10.784, 0.0], [0.0, 0.0, 56.0]], "symbols": "O O La Zr O O La La Zr Zr O O O O O O O O O O La La Zr Zr O O O O La La Zr Zr O O O O O O O O O O La La Zr Zr O O O O La La Zr Zr O O O O O O O O O O La La Zr Zr O O O O La La Zr Zr O O O O O O O O O O La La Zr Zr O O O O La La Zr Zr O O O O O O O O La Zr O O Cd Se Cd Se Cd Se Cd Se Cd Se Cd Se Cd Se Cd Se Cd Se Cd Se Cd Se Cd Se Cd Se Cd Se Cd Se Cd Se Cd Se Cd Se Cd Se Cd Se Cd Se Cd Se Cd Se Cd Se Cd Se Cd Se Cd Se Cd Se Cd Se Cd Se Cd Se Cd Se Cd Se", "substrate_atoms": 110, "positions_from_the_learned_potential_A": [[5.93, 8.13, 6.81], [1.7, 8.14, 6.81], [3.81, 9.62, 7.04], [7.62, 9.26, 7.13], [1.49, 0.01, 7.36], [6.13, 0.01, 7.36], [1.93, 6.74, 8.81], [5.7, 6.74, 8.81], [1.81, 1.2, 8.98], [5.82, 1.2, 8.98], [3.81, 8.34, 8.85], [0.0, 5.55, 8.96], [0.0, 2.13, 8.9], [3.81, 0.68, 8.68], [0.0, 8.57, 8.97], [3.81, 5.23, 8.89], [1.6, 10.75, 10.5], [2.25, 2.71, 10.35], [5.37, 2.71, 10.35], [6.03, 10.75, 10.5], [7.62, 4.05, 10.65], [3.81, 9.31, 10.89], [7.62, 9.36, 10.88], [3.81, 4.12, 10.66], [6.03, 8.11, 11.14], [5.38, 5.39, 11.17], [2.24, 5.39, 11.16], [1.6, 8.11, 11.14], [5.72, 1.35, 12.7], [1.91, 1.35, 12.7], [5.72, 6.74, 12.7], [1.91, 6.74, 12.7], [0.0, 2.7, 12.7], [3.81, 0.0, 12.7], [3.81, 7.63, 12.7], [0.0, 5.85, 12.7], [3.81, 3.16, 12.7], [0.0, 10.32, 12.7], [5.39, 5.39, 14.28], [6.05, 8.09, 14.28], [1.58, 8.09, 14.28], [2.23, 5.39, 14.28], [3.81, 9.44, 14.61], [0.0, 4.04, 14.61], [3.81, 4.04, 14.61], [0.0, 9.44, 14.61], [2.23, 2.7, 14.93], [1.58, 0.0, 14.93], [6.05, 0.0, 14.93], [5.39, 2.7, 14.93], [1.91, 6.74, 16.51], [5.72, 6.74, 16.51], [1.91, 1.35, 16.51], [5.72, 1.35, 16.51], [3.81, 8.09, 16.51], [0.0, 5.39, 16.51], [0.0, 2.23, 16.51], [3.81, 0.46, 16.51], [0.0, 8.55, 16.51], [3.81, 4.93, 16.51], [1.58, 0.0, 18.09], [2.23, 2.7, 18.09], [5.39, 2.7, 18.09], [6.05, 0.0, 18.09], [0.0, 4.04, 18.42], [3.81, 9.44, 18.42], [0.0, 9.44, 18.42], [3.81, 4.04, 18.42], [6.05, 8.09, 18.75], [5.39, 5.39, 18.75], [2.23, 5.39, 18.75], [1.58, 8.09, 18.75], [5.72, 1.35, 20.32], [1.91, 1.35, 20.32], [5.72, 6.74, 20.32], [1.91, 6.74, 20.32], [0.0, 2.7, 20.32], [3.81, 0.0, 20.32], [3.81, 7.63, 20.32], [0.0, 5.85, 20.32], [3.81, 3.16, 20.32], [0.0, 10.32, 20.32], [5.39, 5.39, 21.88], [6.04, 8.11, 21.85], [1.6, 8.11, 21.89], [2.26, 5.38, 21.84], [3.84, 9.34, 22.17], [7.62, 4.05, 22.38], [3.82, 4.13, 22.36], [7.61, 9.35, 22.18], [2.26, 2.72, 22.69], [1.57, 10.76, 22.55], [6.02, 10.76, 22.51], [5.36, 2.71, 22.67], [1.96, 6.78, 24.13], [5.71, 6.66, 24.26], [1.81, 1.24, 24.03], [5.79, 1.19, 24.04], [3.92, 8.25, 24.12], [0.04, 5.52, 24.06], [7.61, 2.12, 24.09], [3.79, 0.54, 24.24], [7.58, 8.55, 24.07], [3.81, 5.18, 24.14], [1.4, 0.16, 25.77], [6.18, 10.76, 25.6], [3.83, 9.6, 26.02], [0.05, 9.3, 25.94], [5.87, 8.16, 26.21], [1.86, 8.23, 25.98], [1.28, 0.54, 48.49], [3.52, 1.65, 49.19], [4.73, 0.8, 47.02], [4.69, 8.92, 46.88], [0.92, 0.8, 44.75], [3.43, 1.72, 44.83], [4.7, 0.82, 42.68], [4.67, 8.93, 42.68], [0.89, 0.82, 40.56], [3.4, 1.74, 40.56], [4.7, 0.82, 38.44], [4.67, 8.93, 38.44], [0.89, 0.82, 36.32], [3.4, 1.74, 36.31], [4.7, 0.82, 34.19], [4.67, 8.93, 34.19], [0.92, 0.83, 32.08], [3.45, 1.71, 31.99], [4.82, 0.81, 29.87], [4.53, 8.9, 29.9], [1.2, 0.95, 27.98], [3.66, 1.73, 27.65], [3.83, 4.13, 48.49], [6.06, 5.25, 49.19], [7.27, 4.4, 47.02], [7.23, 1.73, 46.88], [3.46, 4.39, 44.75], [5.97, 5.32, 44.83], [7.24, 4.42, 42.68], [7.21, 1.74, 42.68], [3.43, 4.42, 40.56], [5.94, 5.34, 40.56], [7.24, 4.42, 38.44], [7.21, 1.74, 38.44], [3.43, 4.42, 36.32], [5.94, 5.34, 36.31], [7.24, 4.42, 34.19], [7.21, 1.74, 34.19], [3.46, 4.38, 32.13], [5.94, 5.37, 32.04], [7.26, 4.43, 29.95], [7.28, 1.81, 29.93], [3.87, 4.22, 28.39], [6.18, 4.99, 27.6], [6.37, 7.73, 48.49], [0.98, 8.84, 49.19], [2.18, 7.99, 47.02], [2.15, 5.32, 46.88], [6.01, 7.99, 44.75], [0.89, 8.91, 44.83], [2.16, 8.01, 42.68], [2.12, 5.34, 42.68], [5.97, 8.01, 40.56], [0.85, 8.93, 40.56], [2.16, 8.01, 38.44], [2.12, 5.34, 38.44], [5.97, 8.01, 36.32], [0.85, 8.93, 36.31], [2.16, 8.01, 34.19], [2.12, 5.34, 34.19], [5.93, 8.05, 32.06], [0.8, 8.95, 32.19], [2.09, 7.98, 30.08], [2.16, 5.33, 29.96], [6.03, 7.45, 28.3], [0.34, 9.28, 28.68]], "relaxed_positions_A": [[5.93, 8.13, 6.81], [1.7, 8.14, 6.81], [3.81, 9.62, 7.04], [7.62, 9.26, 7.13], [1.49, 0.01, 7.36], [6.13, 0.01, 7.36], [1.93, 6.74, 8.81], [5.7, 6.74, 8.81], [1.81, 1.2, 8.98], [5.82, 1.2, 8.98], [3.81, 8.34, 8.85], [0.0, 5.55, 8.96], [0.0, 2.13, 8.9], [3.81, 0.68, 8.68], [0.0, 8.57, 8.97], [3.81, 5.23, 8.89], [1.6, 10.75, 10.5], [2.25, 2.71, 10.35], [5.37, 2.71, 10.35], [6.03, 10.75, 10.5], [7.62, 4.05, 10.65], [3.81, 9.31, 10.89], [7.62, 9.36, 10.88], [3.81, 4.12, 10.66], [6.03, 8.11, 11.14], [5.38, 5.39, 11.17], [2.24, 5.39, 11.16], [1.6, 8.11, 11.14], [5.72, 1.35, 12.7], [1.91, 1.35, 12.7], [5.72, 6.74, 12.7], [1.91, 6.74, 12.7], [0.0, 2.7, 12.7], [3.81, 0.0, 12.7], [3.81, 7.63, 12.7], [0.0, 5.85, 12.7], [3.81, 3.16, 12.7], [0.0, 10.32, 12.7], [5.39, 5.39, 14.28], [6.05, 8.09, 14.28], [1.58, 8.09, 14.28], [2.23, 5.39, 14.28], [3.81, 9.44, 14.61], [0.0, 4.04, 14.61], [3.81, 4.04, 14.61], [0.0, 9.44, 14.61], [2.23, 2.7, 14.93], [1.58, 0.0, 14.93], [6.05, 0.0, 14.93], [5.39, 2.7, 14.93], [1.91, 6.74, 16.51], [5.72, 6.74, 16.51], [1.91, 1.35, 16.51], [5.72, 1.35, 16.51], [3.81, 8.09, 16.51], [0.0, 5.39, 16.51], [0.0, 2.23, 16.51], [3.81, 0.46, 16.51], [0.0, 8.55, 16.51], [3.81, 4.93, 16.51], [1.58, 0.0, 18.09], [2.23, 2.7, 18.09], [5.39, 2.7, 18.09], [6.05, 0.0, 18.09], [0.0, 4.04, 18.42], [3.81, 9.44, 18.42], [0.0, 9.44, 18.42], [3.81, 4.04, 18.42], [6.05, 8.09, 18.75], [5.39, 5.39, 18.75], [2.23, 5.39, 18.75], [1.58, 8.09, 18.75], [5.72, 1.35, 20.32], [1.91, 1.35, 20.32], [5.72, 6.74, 20.32], [1.91, 6.74, 20.32], [0.0, 2.7, 20.32], [3.81, 0.0, 20.32], [3.81, 7.63, 20.32], [0.0, 5.85, 20.32], [3.81, 3.16, 20.32], [0.0, 10.32, 20.32], [5.4, 5.39, 21.89], [6.04, 8.1, 21.87], [1.6, 8.1, 21.9], [2.25, 5.38, 21.86], [3.83, 9.35, 22.18], [7.62, 4.05, 22.36], [3.82, 4.12, 22.36], [7.62, 9.35, 22.17], [2.26, 2.71, 22.69], [1.57, 10.76, 22.56], [6.03, 10.76, 22.53], [5.36, 2.7, 22.67], [1.95, 6.76, 24.14], [5.7, 6.67, 24.21], [1.82, 1.24, 24.03], [5.79, 1.2, 24.05], [3.9, 8.25, 24.14], [0.03, 5.51, 24.07], [7.61, 2.12, 24.1], [3.79, 0.53, 24.26], [7.59, 8.55, 24.07], [3.81, 5.17, 24.14], [1.4, 0.17, 25.79], [6.18, 10.77, 25.63], [3.85, 9.59, 26.02], [0.05, 9.29, 25.92], [5.88, 8.16, 26.22], [1.84, 8.23, 26.02], [1.32, 0.52, 48.52], [3.55, 1.63, 49.22], [4.76, 0.78, 47.05], [4.72, 8.9, 46.91], [0.95, 0.78, 44.78], [3.46, 1.7, 44.86], [4.73, 0.8, 42.71], [4.7, 8.91, 42.71], [0.92, 0.8, 40.59], [3.43, 1.72, 40.59], [4.73, 0.8, 38.47], [4.7, 8.91, 38.47], [0.92, 0.8, 36.35], [3.43, 1.72, 36.35], [4.73, 0.8, 34.23], [4.7, 8.91, 34.23], [0.93, 0.79, 32.09], [3.47, 1.69, 32.05], [4.82, 0.79, 29.91], [4.53, 8.89, 29.93], [1.15, 0.94, 27.94], [3.64, 1.7, 27.72], [3.86, 4.11, 48.52], [6.1, 5.23, 49.22], [7.3, 4.38, 47.05], [7.26, 1.71, 46.91], [3.5, 4.37, 44.78], [6.0, 5.3, 44.86], [7.28, 4.4, 42.71], [7.24, 1.72, 42.71], [3.46, 4.4, 40.59], [5.97, 5.32, 40.59], [7.28, 4.4, 38.47], [7.24, 1.72, 38.47], [3.46, 4.4, 36.35], [5.97, 5.32, 36.35], [7.28, 4.4, 34.23], [7.24, 1.72, 34.23], [3.48, 4.36, 32.15], [5.97, 5.36, 32.09], [7.27, 4.42, 29.98], [7.29, 1.8, 29.97], [3.87, 4.2, 28.39], [6.18, 4.97, 27.63], [6.4, 7.71, 48.52], [1.01, 8.82, 49.22], [2.22, 7.97, 47.05], [2.18, 5.3, 46.91], [6.04, 7.97, 44.78], [0.92, 8.89, 44.86], [2.19, 7.99, 42.71], [2.16, 5.32, 42.71], [6.01, 7.99, 40.59], [0.89, 8.91, 40.59], [2.19, 7.99, 38.47], [2.16, 5.32, 38.47], [6.01, 7.99, 36.35], [0.89, 8.91, 36.35], [2.19, 7.99, 34.23], [2.16, 5.32, 34.23], [5.94, 8.04, 32.07], [0.81, 8.92, 32.24], [2.08, 7.98, 30.08], [2.17, 5.32, 29.99], [6.04, 7.45, 28.29], [0.31, 9.28, 28.73]], "largest_force_eV_per_A": 0.073}, "notes_on_the_results": {"warnings": ["La₂Zr₂O₇'s bare levels, and so the dipole, are those of its partly filled plane, and may be far from a real surface's. So may the line-up, where the crystals hardly bond."]}, "run_times": ["structure search with the learned potential PET-MAD and D3 (176 atoms): 361 s on 16 vCPUs (Intel Xeon).", "r²SCAN+rVV10 potentials and edges of a bulk crystal in our DFT code, 2 runs (2 to 22 atoms): 6 to 9 s each on 16 vCPUs (AMD EPYC, Intel Xeon).", "HSE06 band edges of a bulk crystal in our DFT code (22 atoms): 13 s on 60 vCPUs (AMD EPYC).", "HSE06 band edges of a bulk crystal in our DFT code (2 atoms): 11 s on 16 vCPUs (Intel Xeon).", "r²SCAN+rVV10 relaxation of a slab in our DFT code, 3 runs (66 to 176 atoms): 59 to 1,214 s each on 16 vCPUs (AMD EPYC).", "r²SCAN+rVV10 single point of a slab in our DFT code, 3 runs (66 to 176 atoms): 57 to 430 s each on 16 vCPUs (AMD EPYC, Intel Xeon)."]}